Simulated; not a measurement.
{"formula": "FrLi2At3", "space_group": "Cmcm", "property": "relaxed structure and formation energy", "method": {"name": "r²SCAN+rVV10", "program": "our DFT code", "known_error": "On compounds with a large volume per atom in our tests, it missed measured formation enthalpies by 0.06 eV per atom and volumes by 1.7% on average."}, "notes": ["A learned potential took the relaxation's first steps, and DFT finished it. No distortion of lower symmetry was looked for, except any that an order of spins or orbitals brings, so the crystal may be unstable against one.", "The values with spin–orbit coupling rest on a further run, with no atom moved. All the others leave it out. In our tests on six compounds, our DFT code and VASP differed by 0.01 eV per atom on average in the coupling's effect on the formation energy.", "The hull is built from a list of measured and predicted phases of these elements, in the same method. Most of those were relaxed by a learned potential and then loosely by DFT, which in a few left the potential's cell as it was.", "A label such as At1 counts that element's sites, in the structure's order.", "Nearly all the compounds of At and Fr from which the hull is built are copies of like elements' compounds, so a missing competing phase is likelier than usual.", "Spin–orbit coupling, left out unless a result names it, is strong in At. In our r²SCAN tests it raised four astatides' formation energies by 0.2 eV per At atom, lowered KAtF₄'s by as much, and narrowed the astatides' gaps by up to 0.9 eV.", "Astatine and francium have no stable isotopes, so this crystal is radioactive.", "The gap in r²SCAN+rVV10 is typically 20 to 30% too narrow, by our tests.", "With spin–orbit coupling a gap in r²SCAN+rVV10 is usually too narrow, so it needn't be nearer the real one than the gap without."], "values": {"formation_energy_eV_per_atom": -1.286, "energy_above_hull_meV_per_atom": 0, "band_gap_eV": 3.28, "gap_is_direct": true, "least_direct_gap_eV": 3.28, "density_g_per_cm3": 5.83, "volume_Å3_per_atom": 41.15, "magnetic_order": "none", "formation_energy_with_spin_orbit_eV_per_atom": -1.172, "band_gap_with_spin_orbit_eV": 2.47, "least_direct_gap_with_spin_orbit_eV": 2.47, "dimensions_of_bonding": 3, "is_polar": false, "nearest_neighbours_Å": {"Li–At": 2.78, "Fr–At": 4.1}, "neighbours": {"Fr": "10 At at 4.10 to 4.56 Å", "Li": "4 At (2 at 2.78 and 2 at 2.87 Å) [LiAt₄ tetrahedron, angles 106 to 114°]", "At1": "4 Li at 2.87 Å and 2 Fr at 4.37 Å", "At2": "2 Li at 2.78 Å (74° apart) and 4 Fr (2 at 4.10, 1 at 4.25 and 1 at 4.56 Å)"}, "shortest_distances_of_other_pairs_Å": {"Li–Li": 3.33}, "lowest_mixture_of_other_formulas": [{"formula": "LiAt", "space_group": "P6_3/mmc", "share_of_atoms": 0.667, "formation_energy_eV_per_atom": -1.147, "structure_is_by_analogy": true}, {"formula": "FrAt", "space_group": "Pm-3m", "share_of_atoms": 0.333, "formation_energy_eV_per_atom": -1.557, "structure_is_by_analogy": true}], "energy_above_that_mixture_meV_per_atom": -2}, "structure": {"cell": {"a": 11.087, "b": 13.389, "c": 6.653}, "sites": [["Fr", "4c", 0, 0.1709, 0.25], ["Li", "8e", 0.3441, 0, 0], ["At", "4c", 0, 0.6176, 0.25], ["At", "8g", 0.2084, 0.8775, 0.25]], "relaxed_in": "r²SCAN+rVV10", "before_relaxation": {"source": "a guess, made by putting other elements into another crystal's structure, with its cell estimated from like compounds, by learned potentials and a fit to DFT's volumes", "space_group": "Cmcm", "cell": {"a": 11.319, "b": 13.598, "c": 6.901}, "sites": [["Fr", "4c", 0, 0.1703, 0.25], ["Li", "8e", 0.3439, 0, 0], ["At", "4c", 0, 0.6168, 0.25], ["At", "8g", 0.212, 0.8781, 0.25]]}}, "notes_on_the_results": {"notes": ["The formation energy is relative to bcc Fr (a calculated form, as the solid has never been made), bcc Li and solid At₂ (a calculated form, as the solid has never been made).", "Another structure of this formula, one built by analogy in space group Immm, lies 13 meV per atom above the crystal.", "The relaxed crystal is itself among the listed phases, one built by analogy with a form of CsLi₂I₃.", "No moments survive from a start with parallel spins.", "The band gap is direct, at Γ."]}, "run_times": {"relaxation_and_ground_state": ["The learned potential PET-MAD, first guess at the structure, which DFT may not use (12 atoms): 10 s on 4 vCPUs (AMD EPYC).", "Our DFT code, r²SCAN+rVV10 single point, 2 runs (12 atoms): 48 s (3×3×3 k-mesh) and 2.5 min (16 k-points, spin-polarised) on 4 vCPUs (Intel Xeon).", "Our DFT code, r²SCAN+rVV10 relaxation, unconverged (12 atoms, 16 k-points, 31 steps): 13 min on 4 vCPUs (Intel Xeon).", "Our DFT code, r²SCAN+rVV10 relaxation, 2 runs (12 atoms, 2 steps): 22 s (24 k-points) and 55 s (90 k-points) on 16 vCPUs (Intel Xeon).", "Our DFT code, r²SCAN+rVV10 single point with band energies (12 atoms, 24 k-points, bands at 48 k-points): 27 s on 16 vCPUs (Intel Xeon).", "Our DFT code, r²SCAN+rVV10 single point with band energies (12 atoms, 24 k-points, bands at 4 k-points): 36 s on 4 vCPUs (Intel Xeon).", "Our DFT code, r²SCAN+rVV10+SOC single point with band energies, 2 runs (12 atoms, 3×3×3 k-mesh): 77 s (bands at 9 k-points) and 14 min (with a search for the band edges over many further k-points) on 16 vCPUs (Intel Xeon).", "Together these used 5.7 vCPU-hours."]}}